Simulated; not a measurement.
{"material": "Fm-3m LaTe(100) on I-42d SiO₂(110)", "family": "metals on semiconductors and insulators", "design": {"substrate": "SiO2 I-42d", "film": "LaTe", "fit": 1}, "method": "One abrupt interface between two stoichiometric slabs in vacuum, at 0 K, with the film strained to the substrate. Indices are on the axes of each space group's standard setting. Each crystal was relaxed beforehand in r²SCAN+rVV10 in VASP. The learned potential PET-MAD ranked its faces and endings, and with D3 chose the arrangement, and but for magnetic metals and some other magnets set the film's thinning and inner displacements and each slab's far face, which DFT holds as they are. r²SCAN+rVV10 in our DFT code (PAW, 480 eV, dipole correction) relaxed up to 6 Å on each side of the interface, and the same atoms of each slab alone, for up to three pairs of endings. The values are those of the pair with the highest work of separation less the cost of its two cuts, which is the potential's less what the bare slabs gain in DFT. That pair's bare substrate is then looked up in a table, made once beforehand, of the slabs that this library's calculations relaxed for the same cut of that face. The lowest in the same cell and on the same k-mesh is taken, unless one on another mesh, or in a smaller cell that tiles this one, is clearly lower. Any with more paired anions is passed over. The table's slab is run as it stands, in this cell and on this k-mesh, and here it's 0.98 J/m² lower than the search's own. So the work of separation, the substrate's bare levels and the dipole are that slab's. The bare film is the search's own, and may not be its lowest. The field that carries the joined cell's band edges to the interface is still fitted with the search's own slab. Band edges are those of the unstrained bulk crystals in HSE06, plus any spin–orbit shift, lined up by the atoms' potentials in each slab's middle, and followed to the interface along any field there.", "check_against_measurements": {"summary": "The barriers were compared with published measurements on 249 pairs, whatever face was measured and with a pair's two barriers related by its measured gap, and were 0.45 eV off for electrons and 0.53 for holes (root mean square), with the largest misses on wide gaps. Their differences between two substrates under one metal beat predicting none, though for electrons only narrowly without the gaps of over 5 eV, but those between two metals on one substrate didn't: they were 0.44 eV off against 0.38, though 70% of those measured at 0.2 eV or more had the right sign. The works were compared with those of 62 pairs, mostly from liquid drops on ceramics or glass and then raised by 28% (the median by which the solid metals' calculated surface energies exceed their liquids' measured surface tensions), and were 0.76 J/m² too high on average, most of all on nitrides, SiC and diamond, and their differences were worse than predicting none (1.04 against 0.54 J/m²). The dipole is unchecked. Where two metals' barriers were calculated to differ by 0.65 eV or more, the measured difference was typically a third of that, so a ranking of metals is the calculation's, and may not hold in real contacts. The 25 electron barriers that were calculated at 0.6 eV or less, with 1.5 eV or more for holes, were 0.5 eV too low on average. About a fifth of the library was added after this comparison: most of its magnets, ordered alloys and semimetals, every crystal of over 24 atoms, and those with Pr, Nd or a noble gas. Eleven electron barriers with those metals, seven of them Cr's, were then 0.77 eV off, or 0.43 without Cr on BN, which was 2.2 eV too low. Three more were stopped unfinished.", "properties": {"electron barrier": {"bar": "missed, with an error in a change of substrate of 0.63 eV, against a bar of 0.40 and 1.31 for predicting no change", "least_change_taken_as_resolved": "0.65 eV"}, "hole barrier": {"bar": "missed, with an error in a change of substrate of 0.80 eV, against a bar of 0.40 and 1.71 for predicting no change", "least_change_taken_as_resolved": "0.8 eV"}}, "failed": {"a barrier's change between two metals on one substrate": "an error of 0.44 eV, against a bar of 0.40 and 0.38 for predicting no change", "work of separation": "an error in a change of 1.04 J/m², against a bar of 0.45 and 0.54 for predicting no change"}}, "known_limit": "Against measurements of liquid metals on crystals with a gap, this method's works of separation did worse than predicting no change. They are those of ideal, clean faces, and can be many times the measured ones, above all on diamond, SiC and nitrides. Our DFT code often warns that a k-mesh, which is shifted off Γ, lacks the crystal's symmetry. For 107 bulk crystals with that warning, the HSE06 gaps were within 0.1 eV of VASP's. Its effect on the slabs is untested.", "warnings": ["Nothing tests how far the two crystals would react in time, or whether this interface could be grown. Other faces, endings or oxygen contents can give very different values."], "caution": "Some of these results are doubtful; see the notes after them.", "substrate": {"formula": "SiO2", "space_group": "I-42d", "lattice_lengths_A": [4.886, 4.886, 7.298], "face": "(110)", "cells_in_the_ending": 1, "outer_planes_before_relaxing": "O, Si at 0.5 Å, O at 1.0 Å, O at 1.7 Å", "on_the_relaxed_bare_face": "each element's outermost atom lies at a depth of 0.0 Å for O and 1.2 Å for Si", "hse06_gap_eV": 7.83, "r2scan_rvv10_gap_without_spin_orbit_coupling_eV": 6.53, "spin_orbit_coupling_included": false, "bare_ionisation_energy_eV": 9.66, "bare_electron_affinity_eV": 1.83}, "film": {"formula": "LaTe", "space_group": "Fm-3m", "lattice_lengths_A": [6.466, 6.466, 6.466], "face": "(100)", "cells_in_the_ending": 1, "outer_planes_before_relaxing": "LaTe, LaTe at 3.2 Å", "on_the_relaxed_bare_face": "each element's outermost atom lies at a depth of 0.0 Å for Te and 0.5 Å for La", "note": "The lattice lengths are the unstrained crystal's, and the bare levels the strained film's.", "bare_work_function_eV": 2.92}, "fit": "5 cells of LaTe(100) on 4 of SiO₂(110), with [031] along [1-11], in 100.8 Å² and 172 atoms; the film is strained by +0.9% and −4.4% in the plane and +0.5% along its normal", "values": {"electron_barrier_eV": 2.37, "hole_barrier_eV": 5.46, "work_of_separation_J_per_m2": 0.62, "shortest_distance_across_A": 2.09, "interface_dipole_eV": -1.28}, "standard_errors": {}, "definitions": {"electron_barrier_eV": "The substrate's conduction edge less the Fermi level.", "hole_barrier_eV": "The Fermi level less the substrate's valence edge.", "work_of_separation_J_per_m2": "The energy to part the interface into two relaxed slabs, with the film still strained.", "shortest_distance_across_A": "The shortest distance between an atom of the substrate and one of the film.", "interface_dipole_eV": "How far joining raises the film's levels against the substrate's, from where a common vacuum level puts them."}, "search": ["the learned potential PET-MAD, with D3's dispersion, relaxed 32 placings, and has a work of separation of 1.65 J/m² for this one, against its own bare slabs", "SiO₂ ends, before relaxing and in one cell of its face, in O, Si at 0.5 Å, O at 1.0 Å, O at 1.7 Å", "LaTe ends, before relaxing and in one cell of its face, in LaTe, LaTe at 3.2 Å"], "other_endings": [], "bonding": "shortest distance across 2.09 Å (La–O, the film's atom first); contacts within 1.17 times their covalent radii and 0.7 Å of both atoms' shortest: La–O 7.9 per nm² at 2.09–2.66 Å", "structure": {"cell_A": [[10.05, 0.0, 0.0], [-0.55, 10.035, 0.0], [0.0, 0.0, 44.8]], "symbols": "O Si O O Si O O Si O O Si O O Si O O Si O O Si O O Si O O Si O O Si O O Si O O Si O O Si O O Si O O Si O O Si O O Si O O Si O O Si O O Si O O Si O O Si O O Si O O Si O O Si O O Si O O Si O O Si O O Si O O Si O O Si O O Si O O Si O O Si O O Si O O Si O O Si O O Si O O Si O O Si O O Si O O Si O O Si O O Si O La Te La Te La Te La Te La Te La Te La Te La Te La Te La Te La Te La Te La Te La Te La Te La Te La Te La Te La Te La Te", "substrate_atoms": 132, "positions_from_the_learned_potential_A": [[0.73, 2.08, 6.83], [1.91, 2.48, 7.69], [2.5, 3.94, 7.97], [2.73, 1.49, 8.66], [1.98, 10.01, 9.18], [0.75, 4.74, 9.71], [3.26, 4.74, 10.41], [-0.54, 10.03, 10.93], [0.19, 1.53, 11.42], [0.05, 4.03, 12.17], [-0.14, 2.51, 12.66], [3.38, 2.24, 13.15], [0.86, 2.24, 13.9], [2.38, 2.51, 14.39], [2.56, 4.03, 14.88], [2.7, 1.53, 15.63], [2.51, 0.0, 16.12], [0.73, 4.75, 16.61], [3.24, 4.75, 17.35], [0.0, -0.0, 17.84], [0.19, 1.53, 18.34], [0.05, 4.03, 19.08], [-0.14, 2.51, 19.57], [3.41, 2.34, 20.23], [0.87, 2.21, 20.79], [2.31, 2.55, 21.39], [2.25, 4.03, 22.04], [2.59, 1.48, 22.6], [1.92, 9.92, 22.85], [0.83, 5.38, 23.95], [3.34, 4.73, 24.3], [9.51, 8.71, 24.2], [0.02, 9.24, 25.66], [0.45, 7.1, 6.83], [1.63, 7.49, 7.69], [2.22, 8.96, 7.97], [2.46, 6.5, 8.66], [2.25, 4.99, 9.18], [0.48, 9.76, 9.71], [2.99, 9.75, 10.41], [-0.26, 5.02, 10.93], [-0.09, 6.55, 11.42], [-0.22, 9.05, 12.17], [-0.41, 7.53, 12.66], [3.1, 7.26, 13.15], [0.59, 7.26, 13.9], [2.1, 7.53, 14.39], [2.29, 9.05, 14.88], [2.43, 6.54, 15.63], [2.24, 5.02, 16.12], [0.45, 9.76, 16.61], [2.96, 9.76, 17.35], [-0.27, 5.02, 17.84], [-0.09, 6.54, 18.34], [-0.22, 9.05, 19.08], [-0.41, 7.53, 19.57], [3.08, 7.2, 19.96], [0.59, 7.27, 20.83], [2.15, 7.5, 21.22], [2.47, 9.05, 21.63], [2.56, 6.59, 22.49], [2.27, 5.16, 23.19], [0.38, 9.46, 23.1], [2.74, 9.65, 24.25], [9.61, 6.24, 24.53], [-0.26, 6.35, 26.16], [5.75, 2.08, 6.83], [6.93, 2.48, 7.69], [7.52, 3.94, 7.97], [7.76, 1.49, 8.66], [7.0, 10.01, 9.18], [5.78, 4.74, 9.71], [8.29, 4.74, 10.41], [4.49, 10.03, 10.93], [5.21, 1.53, 11.42], [5.08, 4.03, 12.17], [4.89, 2.51, 12.66], [8.4, 2.24, 13.15], [5.89, 2.24, 13.9], [7.4, 2.51, 14.39], [7.59, 4.03, 14.88], [7.72, 1.53, 15.63], [7.54, -0.0, 16.12], [5.75, 4.75, 16.61], [8.26, 4.75, 17.35], [5.03, -0.0, 17.84], [5.21, 1.53, 18.34], [5.08, 4.03, 19.08], [4.89, 2.51, 19.57], [8.43, 2.17, 20.14], [5.94, 2.29, 20.81], [7.44, 2.46, 21.38], [7.82, 3.95, 21.93], [7.66, 1.45, 22.66], [6.88, 9.93, 23.07], [5.81, 4.75, 23.31], [8.33, 5.22, 24.28], [4.34, 9.49, 25.0], [4.7, 1.0, 25.78], [5.48, 7.1, 6.83], [6.66, 7.49, 7.69], [7.25, 8.96, 7.97], [7.48, 6.5, 8.66], [7.28, 4.99, 9.18], [5.5, 9.76, 9.71], [8.01, 9.75, 10.41], [4.76, 5.02, 10.93], [4.94, 6.55, 11.42], [4.8, 9.05, 12.17], [4.61, 7.53, 12.66], [8.13, 7.26, 13.15], [5.61, 7.26, 13.9], [7.13, 7.53, 14.39], [7.31, 9.05, 14.88], [7.45, 6.54, 15.63], [7.26, 5.02, 16.12], [5.48, 9.76, 16.61], [7.99, 9.76, 17.35], [4.75, 5.02, 17.84], [4.94, 6.54, 18.34], [4.8, 9.05, 19.08], [4.61, 7.53, 19.57], [8.09, 7.34, 19.99], [5.56, 7.19, 20.82], [7.07, 7.56, 21.2], [7.06, 9.08, 21.72], [7.52, 6.58, 22.39], [7.34, 5.09, 22.97], [5.42, 9.81, 23.78], [7.99, 9.34, 24.14], [4.96, 4.59, 24.74], [5.23, 6.07, 25.44], [1.56, 7.68, 37.52], [2.95, 0.65, 37.97], [2.94, 0.65, 34.61], [1.55, 7.68, 34.43], [1.57, 7.69, 31.35], [2.94, 0.67, 31.28], [2.4, 0.65, 26.35], [1.81, 8.02, 28.25], [3.79, 3.66, 37.52], [4.63, 6.67, 37.97], [4.62, 6.67, 34.61], [3.78, 3.66, 34.43], [3.77, 3.65, 31.23], [4.62, 6.66, 31.25], [4.65, 6.99, 27.21], [3.51, 3.65, 27.95], [7.7, 5.67, 37.52], [8.54, 8.68, 37.97], [8.53, 8.68, 34.61], [7.69, 5.67, 34.43], [7.68, 5.66, 31.31], [8.58, 8.66, 31.19], [8.83, 8.37, 27.43], [7.4, 5.44, 28.18], [9.93, 1.66, 37.52], [0.72, 4.67, 37.97], [0.71, 4.66, 34.61], [9.92, 1.66, 34.43], [9.89, 1.66, 31.21], [0.7, 4.68, 31.15], [0.52, 4.91, 27.73], [9.68, 1.82, 27.78], [5.47, 9.69, 37.52], [6.86, 2.66, 37.97], [6.85, 2.66, 34.61], [5.46, 9.68, 34.43], [5.48, 9.68, 31.28], [6.83, 2.65, 31.3], [6.17, 2.5, 26.66], [5.98, 9.66, 28.21]], "relaxed_positions_A": [[0.73, 2.08, 6.83], [1.91, 2.48, 7.69], [2.5, 3.94, 7.97], [2.73, 1.49, 8.66], [1.98, 10.01, 9.18], [0.75, 4.74, 9.71], [3.26, 4.74, 10.41], [-0.54, 10.03, 10.93], [0.19, 1.53, 11.42], [0.05, 4.03, 12.17], [-0.14, 2.51, 12.66], [3.38, 2.24, 13.15], [0.86, 2.24, 13.9], [2.38, 2.51, 14.39], [2.56, 4.03, 14.88], [2.7, 1.53, 15.63], [2.51, 0.0, 16.12], [0.73, 4.75, 16.61], [3.24, 4.75, 17.35], [0.0, 0.0, 17.84], [0.19, 1.53, 18.34], [0.05, 4.03, 19.08], [-0.14, 2.51, 19.57], [3.41, 2.34, 20.21], [0.87, 2.19, 20.78], [2.31, 2.53, 21.39], [2.24, 4.02, 22.01], [2.58, 1.46, 22.58], [1.93, 9.9, 22.87], [0.88, 5.4, 23.95], [3.39, 4.69, 24.25], [9.52, 8.7, 24.25], [0.01, 9.23, 25.7], [0.45, 7.1, 6.83], [1.63, 7.49, 7.69], [2.22, 8.96, 7.97], [2.46, 6.5, 8.66], [2.25, 4.99, 9.18], [0.48, 9.76, 9.71], [2.99, 9.75, 10.41], [-0.26, 5.02, 10.93], [-0.09, 6.55, 11.42], [-0.22, 9.05, 12.17], [-0.41, 7.53, 12.66], [3.1, 7.26, 13.15], [0.59, 7.26, 13.9], [2.1, 7.53, 14.39], [2.29, 9.05, 14.88], [2.43, 6.54, 15.63], [2.24, 5.02, 16.12], [0.45, 9.76, 16.61], [2.96, 9.76, 17.35], [-0.27, 5.02, 17.84], [-0.09, 6.54, 18.34], [-0.22, 9.05, 19.08], [-0.41, 7.53, 19.57], [3.07, 7.21, 19.93], [0.59, 7.26, 20.82], [2.15, 7.5, 21.21], [2.47, 9.05, 21.62], [2.6, 6.57, 22.45], [2.29, 5.15, 23.18], [0.4, 9.43, 23.12], [2.75, 9.64, 24.25], [9.65, 6.23, 24.57], [-0.25, 6.32, 26.19], [5.75, 2.08, 6.83], [6.93, 2.48, 7.69], [7.52, 3.94, 7.97], [7.76, 1.49, 8.66], [7.0, 10.01, 9.18], [5.78, 4.74, 9.71], [8.29, 4.74, 10.41], [4.49, 10.03, 10.93], [5.21, 1.53, 11.42], [5.08, 4.03, 12.17], [4.89, 2.51, 12.66], [8.4, 2.24, 13.15], [5.89, 2.24, 13.9], [7.4, 2.51, 14.39], [7.59, 4.03, 14.88], [7.72, 1.53, 15.63], [7.54, 0.0, 16.12], [5.75, 4.75, 16.61], [8.26, 4.75, 17.35], [5.03, 0.0, 17.84], [5.21, 1.53, 18.34], [5.08, 4.03, 19.08], [4.89, 2.51, 19.57], [8.43, 2.17, 20.11], [5.94, 2.29, 20.8], [7.46, 2.46, 21.37], [7.88, 3.94, 21.9], [7.68, 1.44, 22.63], [6.88, 9.93, 23.08], [5.87, 4.63, 23.31], [8.39, 5.2, 24.26], [4.35, 9.5, 25.02], [4.68, 0.98, 25.81], [5.48, 7.1, 6.83], [6.66, 7.49, 7.69], [7.25, 8.96, 7.97], [7.48, 6.5, 8.66], [7.28, 4.99, 9.18], [5.5, 9.76, 9.71], [8.01, 9.75, 10.41], [4.76, 5.02, 10.93], [4.94, 6.55, 11.42], [4.8, 9.05, 12.17], [4.61, 7.53, 12.66], [8.13, 7.26, 13.15], [5.61, 7.26, 13.9], [7.13, 7.53, 14.39], [7.31, 9.05, 14.88], [7.45, 6.54, 15.63], [7.26, 5.02, 16.12], [5.48, 9.76, 16.61], [7.99, 9.76, 17.35], [4.75, 5.02, 17.84], [4.94, 6.54, 18.34], [4.8, 9.05, 19.08], [4.61, 7.53, 19.57], [8.09, 7.33, 19.99], [5.56, 7.17, 20.81], [7.06, 7.54, 21.22], [7.05, 9.07, 21.72], [7.51, 6.55, 22.38], [7.38, 5.05, 22.98], [5.44, 9.83, 23.8], [8.01, 9.35, 24.12], [5.0, 4.57, 24.73], [5.27, 6.07, 25.36], [1.56, 7.7, 37.52], [2.95, 0.67, 37.97], [2.95, 0.67, 34.61], [1.56, 7.69, 34.43], [1.56, 7.7, 31.34], [2.95, 0.68, 31.27], [2.39, 0.64, 26.42], [1.84, 8.01, 28.25], [3.79, 3.68, 37.52], [4.63, 6.69, 37.97], [4.63, 6.69, 34.61], [3.79, 3.68, 34.43], [3.79, 3.67, 31.23], [4.62, 6.68, 31.23], [4.65, 6.95, 27.15], [3.46, 3.64, 27.95], [7.7, 5.69, 37.52], [8.54, 8.7, 37.97], [8.54, 8.7, 34.61], [7.7, 5.69, 34.43], [7.69, 5.68, 31.28], [8.56, 8.69, 31.16], [8.83, 8.38, 27.55], [7.37, 5.43, 28.17], [9.93, 1.67, 37.52], [0.72, 4.68, 37.97], [0.72, 4.68, 34.61], [9.93, 1.67, 34.43], [9.92, 1.67, 31.17], [0.71, 4.68, 31.19], [0.49, 4.92, 27.84], [9.67, 1.82, 27.8], [5.47, 9.7, 37.52], [6.86, 2.68, 37.97], [6.86, 2.67, 34.61], [5.47, 9.7, 34.43], [5.48, 9.69, 31.27], [6.85, 2.66, 31.25], [6.16, 2.5, 26.75], [5.97, 9.63, 28.18]], "largest_force_eV_per_A": 0.058}, "notes_on_the_results": {"warnings": ["The joined cell has rearranged, moving an atom of O in SiO₂ by 2.4 Å and an atom of La in LaTe by 1.7 Å, and another search could end elsewhere.", "Alone, the slab of SiO₂ has rearranged, moving an atom of O by 2.7 Å. Its bare levels are that slab's, and the work is measured against it.", "The method joins the film to the table's slab again only where under 0.5 J/m² of work is left, so this joined cell is the search's own, and may not be the lowest. A lower one would have a higher work, and could have another line-up and dipole.", "The comparison with measurements had each search's own bare slabs and joined cell, so it doesn't test a work that is found this way."]}, "run_times": ["structure search with the learned potential PET-MAD and D3 (172 atoms): 758 s on 16 vCPUs (AMD EPYC).", "r²SCAN+rVV10 potentials and edges of a bulk crystal in our DFT code (6 atoms): 6 s on 16 vCPUs (AMD EPYC).", "HSE06 band edges of a bulk crystal in our DFT code (6 atoms): 8 s on 16 vCPUs (AMD EPYC).", "r²SCAN+rVV10 relaxation of a slab in our DFT code, 3 runs (40 to 172 atoms): 43 to 557 s each on 16 vCPUs (Intel Xeon).", "r²SCAN+rVV10 single point of a slab in our DFT code, 3 runs (40 to 172 atoms): 49 to 580 s each on 16 vCPUs (AMD EPYC, Intel Xeon).", "r²SCAN+rVV10 single point of the table's slab in our DFT code (132 atoms): 247 s on 16 vCPUs (Intel Xeon).", "HSE06 band edges of SiO₂, at listed points and over the zone, in our DFT code (6 atoms): 9 s on 16 vCPUs (AMD EPYC)."]}